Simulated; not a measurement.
{"material": "I4/mmm Ca₄P₂O(001) on P6₃/mmc BN(0001)", "family": "junctions of semiconductors and insulators", "design": {"substrate": "BN", "film": "Ca4P2O", "fit": 1}, "method": "One abrupt interface between two stoichiometric slabs in vacuum, at 0 K, with the film strained to the substrate. Indices are on the axes of each space group's standard setting. Each crystal was relaxed beforehand in r²SCAN+rVV10 in VASP. The learned potential PET-MAD ranked its faces and endings, and with D3 chose the arrangement, and but for magnetic metals and some other magnets set the film's thinning and inner displacements and each slab's far face, which DFT holds as they are. r²SCAN+rVV10 in our DFT code (PAW, 480 eV, dipole correction) relaxed up to 6 Å on each side of the interface, and the same atoms of each slab alone, for up to three pairs of endings. The values are those of the pair with the highest work of separation less the cost of its two cuts, which is the potential's less what the bare slabs gain in DFT. Band edges are those of the unstrained bulk crystals in HSE06, plus any spin–orbit shift from r²SCAN in VASP, lined up by the atoms' potentials in each slab's middle, and followed to the interface along any field there.", "check_against_measurements": {"summary": "The valence offsets were compared with published measurements on 103 pairs, whatever face was measured, and the conduction offsets on 40, many of them derived from measured gaps. They were 0.91 and 0.93 eV off (root mean square). Half of the valence offsets were within 0.38 eV, but 19 missed by over 1 eV, and the worst by 3.9 eV. Sorted afterwards, those with a face that is said to be made neutral by a partly filled plane, or with a warning of a field, did no better than predicting no change, and those with a gap of over 6 eV were about 1.2 eV off. The work and the dipole are unchecked. About a fifth of the library was added after this comparison: most of its magnets, ordered alloys and semimetals, every crystal of over 24 atoms, and those with Pr, Nd or a noble gas.", "properties": {"valence offset": {"bar": "missed, with a mean error in a change of 0.92 eV, against a bar of 0.35 and 1.76 for predicting no change", "least_change_taken_as_resolved": "0.95 eV"}, "conduction offset": {"bar": "missed, with a mean error in a change of 0.70 eV, against a bar of 0.35 and 1.42 for predicting no change", "least_change_taken_as_resolved": "0.95 eV"}}}, "known_limit": "Our DFT code often warns that a k-mesh, which is shifted off Γ, lacks the crystal's symmetry. For 107 bulk crystals with that warning, the HSE06 gaps were within 0.1 eV of VASP's. Its effect on the slabs is untested.", "warnings": ["Nothing tests how far the two crystals would react in time, or whether this interface could be grown. Other faces, endings or oxygen contents can give very different values."], "substrate": {"formula": "BN", "space_group": "P6_3/mmc", "lattice_lengths_A": [2.502, 2.502, 6.471], "face": "(0001)", "cells_in_the_ending": 1, "outer_planes_before_relaxing": "BN, BN at 3.2 Å", "on_the_relaxed_bare_face": "each element's outermost atom lies at a depth of 0.0 Å for N and 0.0 Å for B", "hse06_gap_eV": 5.52, "r2scan_rvv10_gap_without_spin_orbit_coupling_eV": 4.72, "spin_orbit_coupling_included": false, "bare_ionisation_energy_eV": 6.64, "bare_electron_affinity_eV": 1.12}, "film": {"formula": "Ca4P2O", "space_group": "I4/mmm", "lattice_lengths_A": [4.483, 4.483, 15.008], "face": "(001)", "cells_in_the_ending": 1, "outer_planes_before_relaxing": "Ca, P at 0.6 Å, Ca₂O at 2.6 Å", "on_the_relaxed_bare_face": "each element's outermost atom lies at a depth of 0.0 Å for Ca, 0.4 Å for P and 2.5 Å for O", "note": "The lattice lengths are the unstrained crystal's, and the bare levels the strained film's.", "hse06_gap_eV": 2.04, "r2scan_rvv10_gap_without_spin_orbit_coupling_eV": 1.58, "spin_orbit_coupling_included": false, "bare_ionisation_energy_eV": 3.98, "bare_electron_affinity_eV": 1.95}, "fit": "4 cells of Ca₄P₂O(001) on 15 of BN(0001), with [100] along [7-5-20], in 81.3 Å² and 264 atoms; the film is strained by +2.5% and −1.3% in the plane and −0.1% along its normal", "values": {"valence_offset_eV": 3.2, "conduction_offset_eV": -0.28, "work_of_separation_J_per_m2": 0.34, "shortest_distance_across_A": 3.07, "interface_dipole_eV": 0.54, "alignment": "straddling (type I), with the lower conduction edge in Ca₄P₂O and the higher valence edge in Ca₄P₂O"}, "standard_errors": {}, "definitions": {"valence_offset_eV": "The film's valence edge less the substrate's.", "conduction_offset_eV": "The film's conduction edge less the substrate's.", "work_of_separation_J_per_m2": "The energy to part the interface into two relaxed slabs, with the film still strained.", "shortest_distance_across_A": "The shortest distance between an atom of the substrate and one of the film.", "interface_dipole_eV": "How far joining raises the film's levels against the substrate's, from where a common vacuum level puts them."}, "search": ["the learned potential PET-MAD, with D3's dispersion, relaxed 32 placings, and has a work of separation of 0.25 J/m² for this one", "BN ends, before relaxing and in one cell of its face, in BN, BN at 3.2 Å", "Ca₄P₂O ends, before relaxing and in one cell of its face, in Ca, P at 0.6 Å, Ca₂O at 2.6 Å"], "other_endings": [], "bonding": "shortest distance across 3.07 Å (Ca–N, the film's atom first); contacts within 1.17 times their covalent radii and 0.7 Å of both atoms' shortest: none", "structure": {"cell_A": [[-2.502, 8.668, 0.0], [-8.758, -2.167, 0.0], [0.0, 0.0, 53.76]], "symbols": "B N B N B N B N B N B N B N B N B N B N B N B N B N B N B N B N B N B N B N B N B N B N B N B N B N B N B N B N B N B N B N B N B N B N B N B N B N B N B N B N B N B N B N B N B N B N B N B N B N B N B N B N B N B N B N B N B N B N B N B N B N B N B N B N B N B N B N B N B N B N B N B N B N B N B N B N B N B N B N B N B N B N B N B N B N B N B N B N B N B N Ca P Ca Ca O P Ca Ca P Ca Ca O P Ca Ca P Ca Ca O P Ca Ca P Ca Ca O P Ca Ca P Ca Ca O P Ca Ca P Ca Ca O P Ca Ca P Ca Ca O P Ca Ca P Ca Ca O P Ca Ca P Ca Ca O P Ca Ca P Ca Ca O P Ca Ca P Ca Ca O P Ca Ca P Ca Ca O P Ca", "substrate_atoms": 180, "positions_from_the_learned_potential_A": [[-7.49, 1.44, 7.05], [-6.24, 0.72, 7.05], [-6.27, 0.71, 10.37], [-7.52, 1.44, 10.37], [-7.51, 1.44, 13.74], [-6.26, 0.72, 13.74], [-6.26, 0.72, 16.98], [-7.51, 1.44, 16.98], [-7.5, 1.45, 20.33], [-6.25, 0.73, 20.33], [-6.26, 0.73, 23.54], [-7.51, 1.45, 23.52], [-8.74, 3.61, 7.05], [-7.49, 2.89, 7.05], [-7.52, 2.88, 10.37], [-8.77, 3.6, 10.37], [-8.76, 3.61, 13.74], [-7.51, 2.89, 13.74], [-7.51, 2.89, 16.98], [-8.76, 3.61, 16.98], [-8.75, 3.62, 20.33], [-7.5, 2.9, 20.33], [-7.5, 2.89, 23.59], [-8.76, 3.62, 23.67], [-9.99, 5.78, 7.05], [-8.74, 5.06, 7.05], [-8.77, 5.05, 10.37], [-10.02, 5.77, 10.37], [-10.01, 5.78, 13.74], [-8.76, 5.06, 13.74], [-8.76, 5.06, 16.98], [-10.01, 5.78, 16.98], [-10.0, 5.79, 20.33], [-8.75, 5.07, 20.34], [-8.75, 5.07, 23.58], [-10.01, 5.78, 23.61], [-4.99, 1.44, 7.05], [-3.74, 0.72, 7.05], [-3.76, 0.71, 10.37], [-5.01, 1.44, 10.37], [-5.0, 1.44, 13.74], [-3.75, 0.72, 13.74], [-3.75, 0.72, 16.98], [-5.0, 1.44, 16.98], [-5.0, 1.45, 20.33], [-3.75, 0.73, 20.33], [-3.75, 0.73, 23.57], [-5.0, 1.45, 23.56], [-6.24, 3.61, 7.05], [-4.99, 2.89, 7.05], [-5.01, 2.88, 10.37], [-6.27, 3.6, 10.37], [-6.26, 3.61, 13.74], [-5.0, 2.89, 13.74], [-5.0, 2.89, 16.98], [-6.26, 3.61, 16.98], [-6.25, 3.62, 20.33], [-5.0, 2.9, 20.33], [-5.0, 2.89, 23.53], [-6.25, 3.62, 23.53], [-7.49, 5.78, 7.05], [-6.24, 5.06, 7.05], [-6.27, 5.05, 10.37], [-7.52, 5.77, 10.37], [-7.51, 5.78, 13.74], [-6.26, 5.06, 13.74], [-6.26, 5.06, 16.98], [-7.51, 5.78, 16.98], [-7.5, 5.79, 20.33], [-6.25, 5.07, 20.34], [-6.26, 5.06, 23.55], [-7.5, 5.79, 23.51], [-6.24, -0.72, 7.05], [-7.49, 7.22, 7.05], [-7.52, 7.21, 10.37], [-6.27, -0.73, 10.37], [-6.26, -0.72, 13.74], [-7.51, 7.22, 13.74], [-7.51, 7.22, 16.98], [-6.26, -0.72, 16.98], [-6.25, -0.71, 20.32], [-7.5, 7.23, 20.33], [-7.51, 7.23, 23.58], [-6.25, -0.72, 23.55], [-2.49, 1.44, 7.05], [-1.23, 0.72, 7.05], [-1.26, 0.71, 10.37], [-2.51, 1.44, 10.37], [-2.5, 1.44, 13.74], [-1.25, 0.72, 13.74], [-1.25, 0.72, 16.98], [-2.5, 1.44, 16.98], [-2.5, 1.45, 20.33], [-1.24, 0.73, 20.33], [-1.25, 0.72, 23.62], [-2.5, 1.45, 23.61], [-3.74, 3.61, 7.05], [-2.49, 2.89, 7.05], [-2.51, 2.88, 10.37], [-3.76, 3.6, 10.37], [-3.75, 3.61, 13.74], [-2.5, 2.89, 13.74], [-2.5, 2.89, 16.98], [-3.75, 3.61, 16.98], [-3.75, 3.62, 20.33], [-2.5, 2.9, 20.33], [-2.5, 2.9, 23.56], [-3.75, 3.61, 23.53], [-4.99, 5.78, 7.05], [-3.74, 5.06, 7.05], [-3.76, 5.05, 10.37], [-5.01, 5.77, 10.37], [-5.0, 5.78, 13.74], [-3.75, 5.06, 13.74], [-3.75, 5.06, 16.98], [-5.0, 5.78, 16.98], [-5.0, 5.79, 20.33], [-3.75, 5.07, 20.34], [-3.74, 5.05, 23.6], [-5.0, 5.78, 23.67], [-3.74, -0.72, 7.05], [-4.99, 7.22, 7.05], [-5.01, 7.21, 10.37], [-3.76, -0.73, 10.37], [-3.75, -0.72, 13.74], [-5.0, 7.22, 13.74], [-5.0, 7.22, 16.98], [-3.75, -0.72, 16.98], [-3.75, -0.71, 20.32], [-5.0, 7.23, 20.33], [-5.0, 7.23, 23.61], [-3.75, -0.72, 23.63], [-8.74, -0.72, 7.05], [-7.49, -1.44, 7.05], [-7.52, -1.45, 10.37], [-8.77, -0.73, 10.37], [-8.76, -0.72, 13.74], [-7.51, -1.44, 13.74], [-7.51, -1.44, 16.98], [-8.76, -0.72, 16.98], [-8.75, -0.71, 20.33], [-7.5, -1.43, 20.33], [-7.49, -1.44, 23.62], [-8.75, -0.72, 23.72], [-1.23, 3.61, 7.05], [-8.74, 0.72, 7.05], [-8.77, 0.71, 10.37], [-1.26, 3.6, 10.37], [-1.25, 3.61, 13.74], [-8.76, 0.72, 13.74], [-8.76, 0.72, 16.98], [-1.25, 3.61, 16.98], [-1.25, 3.62, 20.33], [-8.75, 0.73, 20.34], [-8.76, 0.73, 23.57], [-1.25, 3.62, 23.51], [-2.49, 5.78, 7.05], [-9.99, 2.89, 7.05], [-10.02, 2.88, 10.37], [-2.51, 5.77, 10.37], [-2.5, 5.78, 13.74], [-10.01, 2.89, 13.74], [-10.01, 2.89, 16.98], [-2.5, 5.78, 16.98], [-2.5, 5.79, 20.33], [-10.0, 2.9, 20.34], [-10.01, 2.89, 23.57], [-2.5, 5.78, 23.6], [-3.74, 7.95, 7.05], [-2.49, 7.22, 7.05], [-2.51, 7.21, 10.37], [-3.76, 7.94, 10.37], [-3.75, 7.95, 13.74], [-2.5, 7.22, 13.74], [-2.5, 7.22, 16.98], [-3.75, 7.95, 16.98], [-3.75, 7.96, 20.32], [-2.49, 7.23, 20.33], [-2.51, 7.23, 23.59], [-3.75, 7.95, 23.53], [-9.64, 4.0, 46.71], [-8.08, 6.71, 46.27], [-7.46, 4.54, 44.21], [-10.27, 6.17, 44.21], [-9.64, 4.0, 44.25], [-8.08, 6.71, 42.16], [-4.01, 0.75, 41.6], [-8.08, 6.71, 39.3], [-9.64, 4.0, 38.74], [-10.27, 6.17, 36.7], [-7.45, 4.54, 36.7], [-8.08, 6.71, 36.7], [-9.64, 4.0, 34.67], [-8.08, 6.71, 34.1], [-9.64, 4.0, 31.8], [-8.08, 6.71, 31.24], [-7.45, 4.54, 29.23], [-10.27, 6.16, 29.1], [-9.64, 3.99, 29.12], [-8.04, 6.67, 27.13], [-3.87, 0.66, 26.64], [-8.39, -0.33, 46.71], [-6.83, 2.37, 46.27], [-6.2, 0.21, 44.21], [-9.02, 1.83, 44.21], [-8.39, -0.34, 44.25], [-6.83, 2.37, 42.16], [-5.26, 5.08, 41.6], [-6.83, 2.37, 39.3], [-8.39, -0.33, 38.74], [-9.02, 1.83, 36.7], [-6.2, 0.21, 36.7], [-6.83, 2.37, 36.7], [-8.39, -0.33, 34.67], [-6.83, 2.37, 34.1], [-8.39, -0.33, 31.8], [-6.83, 2.37, 31.24], [-6.21, 0.2, 29.11], [-9.02, 1.83, 29.23], [-8.4, -0.34, 29.12], [-6.87, 2.39, 27.13], [-5.43, 5.21, 26.64], [-5.26, 5.09, 46.71], [-3.7, 7.79, 46.27], [-3.08, 5.62, 44.21], [-5.89, 7.25, 44.21], [-5.26, 5.08, 44.25], [-3.7, 7.79, 42.16], [-8.39, -0.33, 41.6], [-3.7, 7.79, 39.3], [-5.26, 5.08, 38.74], [-5.89, 7.25, 36.7], [-3.07, 5.63, 36.7], [-3.7, 7.79, 36.7], [-5.26, 5.08, 34.67], [-3.7, 7.79, 34.1], [-5.26, 5.08, 31.8], [-3.7, 7.79, 31.24], [-3.07, 5.62, 29.1], [-5.89, 7.25, 29.24], [-5.26, 5.09, 29.11], [-3.77, 7.83, 27.1], [-8.58, -0.28, 26.64], [-4.01, 0.75, 46.71], [-2.45, 3.46, 46.27], [-1.83, 1.29, 44.21], [-4.64, 2.91, 44.21], [-4.01, 0.75, 44.25], [-2.45, 3.46, 42.16], [-9.64, 4.0, 41.6], [-2.45, 3.46, 39.3], [-4.01, 0.75, 38.74], [-4.64, 2.92, 36.7], [-1.82, 1.29, 36.7], [-2.45, 3.46, 36.7], [-4.01, 0.75, 34.67], [-2.45, 3.46, 34.1], [-4.01, 0.75, 31.8], [-2.45, 3.46, 31.24], [-1.83, 1.3, 29.23], [-4.64, 2.92, 29.1], [-4.02, 0.75, 29.11], [-2.4, 3.44, 27.13], [-9.44, 3.88, 26.62]], "relaxed_positions_A": [[-7.49, 1.44, 7.05], [-6.24, 0.72, 7.05], [-6.27, 0.71, 10.37], [-7.52, 1.44, 10.37], [-7.51, 1.44, 13.74], [-6.26, 0.72, 13.74], [-6.26, 0.72, 16.98], [-7.51, 1.44, 16.98], [-7.5, 1.45, 20.28], [-6.25, 0.73, 20.27], [-6.25, 0.73, 23.55], [-7.5, 1.45, 23.52], [-8.74, 3.61, 7.05], [-7.49, 2.89, 7.05], [-7.52, 2.88, 10.37], [-8.77, 3.6, 10.37], [-8.76, 3.61, 13.74], [-7.51, 2.89, 13.74], [-7.51, 2.89, 16.98], [-8.76, 3.61, 16.98], [-8.75, 3.62, 20.27], [-7.5, 2.9, 20.27], [-7.5, 2.89, 23.6], [-8.76, 3.62, 23.64], [-9.99, 5.78, 7.05], [-8.74, 5.06, 7.05], [-8.77, 5.05, 10.37], [-10.02, 5.77, 10.37], [-10.01, 5.78, 13.74], [-8.76, 5.06, 13.74], [-8.76, 5.06, 16.98], [-10.01, 5.78, 16.98], [-10.0, 5.79, 20.28], [-8.75, 5.07, 20.28], [-8.75, 5.07, 23.56], [-10.01, 5.78, 23.57], [-4.99, 1.44, 7.05], [-3.74, 0.72, 7.05], [-3.76, 0.71, 10.37], [-5.01, 1.44, 10.37], [-5.0, 1.44, 13.74], [-3.75, 0.72, 13.74], [-3.75, 0.72, 16.98], [-5.0, 1.44, 16.98], [-5.0, 1.45, 20.27], [-3.75, 0.73, 20.28], [-3.75, 0.73, 23.54], [-5.0, 1.45, 23.57], [-6.24, 3.61, 7.05], [-4.99, 2.89, 7.05], [-5.01, 2.88, 10.37], [-6.27, 3.6, 10.37], [-6.26, 3.61, 13.74], [-5.0, 2.89, 13.74], [-5.0, 2.89, 16.98], [-6.26, 3.61, 16.98], [-6.25, 3.62, 20.28], [-5.0, 2.9, 20.27], [-5.0, 2.9, 23.56], [-6.25, 3.62, 23.54], [-7.49, 5.78, 7.05], [-6.24, 5.06, 7.05], [-6.27, 5.05, 10.37], [-7.52, 5.77, 10.37], [-7.51, 5.78, 13.74], [-6.26, 5.06, 13.74], [-6.26, 5.06, 16.98], [-7.51, 5.78, 16.98], [-7.5, 5.79, 20.28], [-6.25, 5.07, 20.28], [-6.26, 5.06, 23.54], [-7.5, 5.79, 23.51], [-6.24, -0.72, 7.05], [-7.49, 7.22, 7.05], [-7.52, 7.21, 10.37], [-6.27, -0.73, 10.37], [-6.26, -0.72, 13.74], [-7.51, 7.22, 13.74], [-7.51, 7.22, 16.98], [-6.26, -0.72, 16.98], [-6.25, -0.71, 20.28], [-7.5, 7.23, 20.27], [-7.51, 7.23, 23.58], [-6.25, -0.71, 23.54], [-2.49, 1.44, 7.05], [-1.23, 0.72, 7.05], [-1.26, 0.71, 10.37], [-2.51, 1.44, 10.37], [-2.5, 1.44, 13.74], [-1.25, 0.72, 13.74], [-1.25, 0.72, 16.98], [-2.5, 1.44, 16.98], [-2.5, 1.45, 20.27], [-1.24, 0.73, 20.27], [-1.25, 0.72, 23.59], [-2.5, 1.45, 23.58], [-3.74, 3.61, 7.05], [-2.49, 2.89, 7.05], [-2.51, 2.88, 10.37], [-3.76, 3.6, 10.37], [-3.75, 3.61, 13.74], [-2.5, 2.89, 13.74], [-2.5, 2.89, 16.98], [-3.75, 3.61, 16.98], [-3.75, 3.62, 20.28], [-2.5, 2.9, 20.27], [-2.5, 2.9, 23.58], [-3.75, 3.62, 23.54], [-4.99, 5.78, 7.05], [-3.74, 5.06, 7.05], [-3.76, 5.05, 10.37], [-5.01, 5.77, 10.37], [-5.0, 5.78, 13.74], [-3.75, 5.06, 13.74], [-3.75, 5.06, 16.98], [-5.0, 5.78, 16.98], [-5.0, 5.79, 20.27], [-3.75, 5.07, 20.28], [-3.74, 5.06, 23.58], [-5.0, 5.78, 23.65], [-3.74, -0.72, 7.05], [-4.99, 7.22, 7.05], [-5.01, 7.21, 10.37], [-3.76, -0.73, 10.37], [-3.75, -0.72, 13.74], [-5.0, 7.22, 13.74], [-5.0, 7.22, 16.98], [-3.75, -0.72, 16.98], [-3.75, -0.71, 20.27], [-5.0, 7.23, 20.27], [-5.0, 7.24, 23.6], [-3.75, -0.71, 23.59], [-8.74, -0.72, 7.05], [-7.49, -1.44, 7.05], [-7.52, -1.45, 10.37], [-8.77, -0.73, 10.37], [-8.76, -0.72, 13.74], [-7.51, -1.44, 13.74], [-7.51, -1.44, 16.98], [-8.76, -0.72, 16.98], [-8.75, -0.71, 20.27], [-7.5, -1.44, 20.28], [-7.5, -1.44, 23.59], [-8.75, -0.71, 23.67], [-1.23, 3.61, 7.05], [-8.74, 0.72, 7.05], [-8.77, 0.71, 10.37], [-1.26, 3.6, 10.37], [-1.25, 3.61, 13.74], [-8.76, 0.72, 13.74], [-8.76, 0.72, 16.98], [-1.25, 3.61, 16.98], [-1.25, 3.62, 20.28], [-8.75, 0.73, 20.27], [-8.75, 0.74, 23.55], [-1.25, 3.62, 23.51], [-2.49, 5.78, 7.05], [-9.99, 2.89, 7.05], [-10.02, 2.88, 10.37], [-2.51, 5.77, 10.37], [-2.5, 5.78, 13.74], [-10.01, 2.89, 13.74], [-10.01, 2.89, 16.98], [-2.5, 5.78, 16.98], [-2.5, 5.79, 20.28], [-10.0, 2.9, 20.28], [-10.01, 2.89, 23.56], [-2.5, 5.79, 23.58], [-3.74, 7.95, 7.05], [-2.49, 7.22, 7.05], [-2.51, 7.21, 10.37], [-3.76, 7.94, 10.37], [-3.75, 7.95, 13.74], [-2.5, 7.22, 13.74], [-2.5, 7.22, 16.98], [-3.75, 7.95, 16.98], [-3.75, 7.96, 20.28], [-2.5, 7.23, 20.28], [-2.5, 7.24, 23.57], [-3.75, 7.95, 23.51], [-9.65, 4.0, 46.69], [-8.09, 6.7, 46.25], [-7.46, 4.54, 44.19], [-10.28, 6.16, 44.19], [-9.65, 3.99, 44.23], [-8.08, 6.7, 42.14], [-4.02, 0.74, 41.58], [-8.08, 6.7, 39.28], [-9.65, 3.99, 38.72], [-10.27, 6.16, 36.68], [-7.46, 4.54, 36.68], [-8.08, 6.7, 36.68], [-9.65, 4.0, 34.65], [-8.08, 6.7, 34.09], [-9.65, 3.99, 31.78], [-8.08, 6.7, 31.22], [-7.46, 4.54, 29.17], [-10.27, 6.16, 29.17], [-9.65, 3.99, 29.11], [-8.09, 6.7, 27.13], [-4.05, 0.76, 26.69], [-8.4, -0.34, 46.69], [-6.84, 2.37, 46.25], [-6.21, 0.2, 44.19], [-9.03, 1.83, 44.19], [-8.4, -0.34, 44.23], [-6.83, 2.37, 42.14], [-5.27, 5.08, 41.58], [-6.83, 2.37, 39.28], [-8.4, -0.34, 38.72], [-9.02, 1.83, 36.68], [-6.21, 0.2, 36.68], [-6.83, 2.37, 36.68], [-8.4, -0.34, 34.65], [-6.83, 2.37, 34.09], [-8.4, -0.34, 31.78], [-6.83, 2.37, 31.22], [-6.21, 0.2, 29.18], [-9.02, 1.83, 29.17], [-8.4, -0.34, 29.12], [-6.83, 2.36, 27.14], [-5.26, 5.07, 26.69], [-5.27, 5.08, 46.69], [-3.71, 7.78, 46.25], [-3.08, 5.62, 44.19], [-5.9, 7.24, 44.19], [-5.27, 5.08, 44.23], [-3.71, 7.79, 42.14], [-8.4, -0.34, 41.58], [-3.71, 7.79, 39.28], [-5.27, 5.08, 38.72], [-5.89, 7.25, 36.68], [-3.08, 5.62, 36.68], [-3.71, 7.79, 36.68], [-5.27, 5.08, 34.65], [-3.71, 7.79, 34.09], [-5.27, 5.08, 31.78], [-3.7, 7.79, 31.22], [-3.08, 5.62, 29.17], [-5.89, 7.25, 29.16], [-5.27, 5.08, 29.12], [-3.7, 7.79, 27.13], [-8.39, -0.35, 26.69], [-4.02, 0.75, 46.69], [-2.46, 3.45, 46.25], [-1.83, 1.28, 44.19], [-4.65, 2.91, 44.19], [-4.02, 0.74, 44.23], [-2.45, 3.45, 42.14], [-9.65, 4.0, 41.58], [-2.45, 3.45, 39.28], [-4.02, 0.74, 38.72], [-4.64, 2.91, 36.68], [-1.83, 1.29, 36.68], [-2.45, 3.45, 36.68], [-4.02, 0.74, 34.65], [-2.45, 3.45, 34.09], [-4.02, 0.74, 31.78], [-2.45, 3.45, 31.22], [-1.83, 1.28, 29.16], [-4.64, 2.91, 29.18], [-4.02, 0.74, 29.11], [-2.46, 3.46, 27.13], [-9.64, 4.0, 26.67]], "largest_force_eV_per_A": 0.048}, "run_times": ["structure search with the learned potential PET-MAD and D3 (264 atoms): 1,385 s on 16 vCPUs (AMD EPYC).", "r²SCAN+rVV10 potentials and edges of a bulk crystal in our DFT code, 2 runs (4 to 7 atoms): 3 to 5 s each on 16 vCPUs (AMD EPYC).", "HSE06 band edges of a bulk crystal in our DFT code, 2 runs (4 to 7 atoms): 4 to 6 s each on 16 vCPUs (AMD EPYC).", "r²SCAN+rVV10 relaxation of a slab in our DFT code, 3 runs (84 to 264 atoms): 29 to 603 s each on 16 vCPUs (Intel Xeon).", "r²SCAN+rVV10 single point of a slab in our DFT code (264 atoms): 250 s on 60 vCPUs (Intel Xeon).", "r²SCAN+rVV10 single point of a slab in our DFT code, 2 runs (84 to 180 atoms): 139 to 219 s each on 16 vCPUs (Intel Xeon)."]}